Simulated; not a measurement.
{"series": "Adsorption of aniline on AlN(0001)", "what_changes": "how the surface is ended", "about": "These values are gathered from the members' own records, and the series may have further members that aren't given here. A pair of members is compared in the methods that have both. The methods disagree on it if two put it in opposite orders, each by more than any stated margin, and it's otherwise too close to tell if one is within that margin. Signs are counted likewise. A percentage is null where the mean size is within the margin. Agreement between methods doesn't show that they're right.", "quantities": [{"quantity": "adsorption energy, in eV", "methods_and_checks": ["Plane-wave PAW DFT, with one adsorbate in a periodic slab's cell. A learned potential proposed the poses, r²SCAN+rVV10 relaxed the best, and the other functionals took its lowest structure, which they relaxed again on metals and left as it was elsewhere, so another form may be lower in them. Each value is for the lowest structure found in which the adsorbate stays whole, counted from the clean slab and the free adsorbate, and is negative for binding. A member that reacted in every start, or in effect in its lowest structure, is missing. Reactions weren't searched for and no barrier was calculated, so a member with no remark on a lower product may be only metastable too. Members can also differ in their cell, as each one's coverage shows, and unlike surfaces in their slab's thickness and in how fully they're ended."], "members": [{"member": "AlN(0001), with three F for every four top Al atoms", "note": "1.0 per nm²; N bonded to the surface's Al at 1.97 Å, hydrogen-bonded, with 7 Al–F bonds of the slab opened; its class is unchecked against measurements", "r²SCAN+rVV10": -3.61, "rev-vdW-DF2": -3.1, "RPBE-D3": -3.21, "HSE06-D3": -3.73, "ωB97M-V": -3.51}, {"member": "AlN(0001), with NH₂ on three in four of the top Al atoms and NH₃ on the rest", "note": "1.0 per nm²; no bond to the surface; its class is unchecked against measurements", "r²SCAN+rVV10": -0.64, "rev-vdW-DF2": -0.55, "RPBE-D3": -0.66, "HSE06-D3": -0.64, "ωB97M-V": -0.71}, {"member": "AlN(0001), with OH on three in four of the top Al atoms and H₂O on the rest", "note": "1.0 per nm²; hydrogen-bonded; counted from a metastable form of the clean slab; its class is unchecked against measurements", "r²SCAN+rVV10": -0.71, "rev-vdW-DF2": -0.62, "RPBE-D3": -0.62, "HSE06-D3": -0.73, "ωB97M-V": -0.68}], "agreement": {"margin": 0.05, "all methods": {"on_each_member's_sign": {"agree": 3, "disagree": 0}, "on_each_pair's_order": {"agree": 2, "disagree": 0, "too_close_to_tell": 1}}, "rev-vdW-DF2 against r²SCAN+rVV10": {"on_each_member's_sign": {"agree": 3, "disagree": 0}, "on_each_pair's_order": {"agree": 3, "disagree": 0}, "mean_difference": 0.23, "mean_absolute_difference_as_percent_of_the_mean_size": 13.9, "mean_absolute_difference_in_changes_between_members_as_percent_of_their_mean_size": 14.1}, "RPBE-D3 against r²SCAN+rVV10": {"on_each_member's_sign": {"agree": 3, "disagree": 0}, "on_each_pair's_order": {"agree": 2, "disagree": 0, "too_close_to_tell": 1}, "mean_difference": 0.157, "mean_absolute_difference_as_percent_of_the_mean_size": 10.3, "mean_absolute_difference_in_changes_between_members_as_percent_of_their_mean_size": 14.1}, "HSE06-D3 against r²SCAN+rVV10": {"on_each_member's_sign": {"agree": 3, "disagree": 0}, "on_each_pair's_order": {"agree": 3, "disagree": 0}, "mean_difference": -0.0467, "mean_absolute_difference_as_percent_of_the_mean_size": 2.8, "mean_absolute_difference_in_changes_between_members_as_percent_of_their_mean_size": 4.0}, "ωB97M-V against r²SCAN+rVV10": {"on_each_member's_sign": {"agree": 3, "disagree": 0}, "on_each_pair's_order": {"agree": 2, "disagree": 0, "too_close_to_tell": 1}, "mean_difference": 0.02, "mean_absolute_difference_as_percent_of_the_mean_size": 4.0, "mean_absolute_difference_in_changes_between_members_as_percent_of_their_mean_size": 5.7}}}]}